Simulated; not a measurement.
{"reaction": "TiBr4 + SiF2 → Ti(SiBrF2)Br3", "what": "Insertion in the gas: SiF2 inserts into the Ti–Br bond.", "about": "One reaction of two uncharged molecules in the gas. The first is a precursor for atomic layer or chemical vapour deposition, a fragment of one or the product of its earlier exchanges, and the other a co-reactant, etchant, by-product or radical that it may meet. Such reactions run where doses overlap, and are only analogues of those on a surface. The reaction was listed by rule, so the same pair may react faster in another way, and its molecules may never have been made. Each is taken as a monomer, though some, such as BH3 and many of Al's, dimerise. Formulas show which atoms are joined, and no multiple bonds.", "method": {"program": "PySCF 2.15.1, in Gaussian basis sets with density fitting. Elements beyond Kr have scalar-relativistic core potentials, and lighter ones no relativity.", "search": "The learned potential OrbMol-v2 searched each molecule's shapes, conformers and spins. It sought the path from random guesses with the bonds half made, and by drawing the free molecules together, and followed each saddle down on both sides. Isomers of one complex are taken to interconvert freely.", "structures": "The lowest few forms of each molecule and the lowest path's saddles were relaxed in ωB97X-D3(BJ), in def2-TZVP with def2-SVP on C and H. So were that path's intermediates, and the reactants' complex and the deepest one where the potential binds them by over 34 kJ/mol, in one whole spin. That functional also gave the harmonic vibrations (by finite differences), the dipoles, the Mayer bond orders and the Hirshfeld charges, whose free atoms are spherical, spin-restricted Hartree–Fock ones.", "energies": "Single points on those structures in def2-TZVPD, with no counterpoise correction. ωB97M-V is the main method, and each molecule has the spin that is lowest in it. Open shells are unrestricted, and so is a singlet saddle, pair's complex or molecule with a partly filled d shell, where ωB97X-D3(BJ) finds that lower. Those states were tested for stability only in that functional, from which the others start. The d⁰ molecules of Cr, Ru and Os were tested too, unless a doubt says otherwise, but are taken as open shells only where all four functionals prefer that by 8 kJ/mol or more, since exact exchange favours it. Other singlet molecules are restricted and untested. r²SCAN has no exact exchange, and usually puts barriers too low. Spin–orbit coupling is left out, but for the levels of free O, OH and halogen atoms, which are from separate first-order PBE0 runs in our DFT code.", "CCSD(T)": "On restricted Hartree–Fock orbitals with a frozen core, in def2-TZVPP, plus MP2's change on going to def2-QZVPP. It isn't extrapolated to a complete basis. Transition metals' outer s and p shells, and the d shells of Ga to Br and In to I, are correlated in these valence bases with no counterpoise correction, which overbinds their saddles and complexes (by up to 26 kJ/mol, or 39%, in a few tests in MP2).", "thermal_terms": "Ideal gases at 1 bar, of rigid rotors with unscaled harmonic vibrations, each in one conformer. The entropy of modes under about 100 cm⁻¹ is damped by Grimme's formula. All the methods share these terms."}, "known_errors": ["Against measurements on small molecules, ωB97M-V missed three of our five marks. Its reaction enthalpies are off by 7 kJ/mol on average (8%) in 27 cases with no transition metal, which passed, and by 20 (24%) in 14 with one, which missed. Its 16 rates of abstraction are off threefold on average, which passed. Its 12 other rates are off twentyfold, and their changes between like cases by 106%, which missed. The worst are its only two of transition metals: Ti(NMe2)4 with NH3 is ten million times too slow, for no known reason, and Fe(CO)4 with H2, which changes spin, 20,000 times too fast. Its 20 activation energies are off by 7 kJ/mol (42%), which missed. In that order CCSD(T), which lacks that Ti case, is off by 6%, 16%, elevenfold, eightfold and 21%. Four more cases have no calculated rate. Nearly all the rates are of silanes and germanes, and none is of Mo, W, Ru, Rh or Ir, nor of an exchange between centres, a silylation, an addition to an oxo or a transfer of O.", "In 47 random cases with a rate, most of them small, a separate search from other random starts gave one over ten times higher in 1 (2%), by 300,000 times, and over ten times lower in 2.", "DFT refines only the potential's lowest saddle for a stage, unless that fails. "], "molecules": {"TiBr4": {"spin": "singlet", "reacting_bonds": ["Ti–Br 2.30 Å, order 1.24"], "dipole_D": 0.0, "symmetry_number": 12}, "SiF2": {"spin": "singlet", "dipole_D": 1.09, "symmetry_number": 2}, "Ti(SiBrF2)Br3": {"spin": "singlet", "reacting_bonds": ["Ti–Si 2.49 Å, order 0.92", "Si–Br 2.19 Å, order 1.20"], "dipole_D": 2.39, "symmetry_number": 1}}, "the_parted_bond_in_the_product": "Ti–Br 3.86 Å, order 0.06", "reaction_enthalpy_at_298_K_kJ_mol": {"ωB97M-V": -62.0, "PW6B95-D3(BJ)": -61.1, "PBE0-D3(BJ)": -73.9, "r²SCAN-D4": -67.0, "CCSD(T)": -55.9, "range": "18.0 kJ/mol, 28% of their mean size", "signs": "agree"}, "of_which_zero_point_kJ_mol": 6.5, "reaction_entropy_at_298_K_J_mol_K": -153.3, "ωB97M-V_reaction_free_energy_at_1_bar_kJ_mol": {"100 °C": -3.8, "200 °C": 12.9, "300 °C": 29.5, "400 °C": 46.1}, "paths": [{"whole_spin": "singlet", "tries": 216, "path": "The lowest found, which DFT didn't confirm whole, so it has no rate. A lower one may exist.", "stages": [{"no_saddle_in_DFT": "The potential has one between the reactants' complex and an intermediate with both the old and the new bonds. DFT converged no saddle from it.", "electronic_energy_of_the_potentials_saddle_over_the_free_reactants_kJ_mol": {"ωB97M-V": -2.4, "PW6B95-D3(BJ)": -14.2, "PBE0-D3(BJ)": -17.3, "r²SCAN-D4": -14.6, "range": "14.9 kJ/mol, 123% of their mean size", "signs": "agree"}}, {"no_saddle_in_DFT": "The potential has one between an intermediate with both the old and the new bonds and the product. DFT converged no saddle from it.", "electronic_energy_of_the_potentials_saddle_over_the_free_reactants_kJ_mol": {"ωB97M-V": -39.9, "PW6B95-D3(BJ)": -50.2, "PBE0-D3(BJ)": -60.8, "r²SCAN-D4": -57.3, "range": "20.9 kJ/mol, 40% of their mean size", "signs": "agree"}}], "lowest_complexes_found": [{"what": "an intermediate with both the old and the new bonds", "enthalpy_over_the_free_reactants_at_298_K_kJ_mol": {"ωB97M-V": -31.3, "PW6B95-D3(BJ)": -41.6, "PBE0-D3(BJ)": -52.1, "r²SCAN-D4": -47.0, "range": "20.8 kJ/mol, 48% of their mean size", "signs": "agree"}, "entropy_at_298_K_J_mol_K": -152.0, "parting": ["Ti–Br 2.66 Å, order 0.56"], "forming": ["Ti–Si 2.45 Å, order 0.88", "Si–Br 2.30 Å, order 0.87"], "charge_on_the_first_reactants_atoms_e": -0.03}]}], "run_times": ["search over shapes, conformers and spins, with the learned potential OrbMol-v2, 3 runs (3 to 8 atoms): 10 to 31 s each on 4 vCPUs (AMD EPYC, Intel Xeon).", "ωB97X-D3(BJ) relaxations and vibrations, and single points in four functionals, in PySCF (5 atoms): 581 s on 8 vCPUs (AMD EPYC).", "ωB97X-D3(BJ) relaxations and vibrations, and single points in four functionals, in PySCF (3 atoms): 40 s on 4 vCPUs (AMD EPYC).", "ωB97X-D3(BJ) relaxations and vibrations, and single points in four functionals, in PySCF (8 atoms): 845 s on 16 vCPUs (AMD EPYC).", "search for a reaction's path, with the learned potential OrbMol-v2, 2 runs (8 atoms): 111 to 285 s each on 16 vCPUs (AMD EPYC).", "ωB97X-D3(BJ) saddle search and vibrations, and single points in four functionals, in PySCF, 2 runs (8 atoms): 4,252 to 4,804 s each on 16 vCPUs (AMD EPYC, Intel Xeon).", "ωB97X-D3(BJ) relaxation of a complex, its vibrations, and single points in four functionals, in PySCF (8 atoms): 1,115 s on 16 vCPUs (AMD EPYC).", "CCSD(T) in a triple-zeta basis, and MP2 in that and a quadruple-zeta one, in PySCF (5 atoms): 996 s on 16 vCPUs (AMD EPYC).", "CCSD(T) in a triple-zeta basis, and MP2 in that and a quadruple-zeta one, in PySCF (3 atoms): 43 s on 4 vCPUs (AMD EPYC).", "CCSD(T) in a triple-zeta basis, and MP2 in that and a quadruple-zeta one, in PySCF (8 atoms): 5,109 s on 32 vCPUs (AMD EPYC)."]}